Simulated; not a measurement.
{"material": "Fm-3m PbTe(100) on C2/m Al₂O₃(100)", "family": "junctions of semiconductors and insulators", "design": {"substrate": "Al2O3 C2/m", "film": "PbTe", "fit": 1}, "method": "One abrupt interface between two stoichiometric slabs in vacuum, at 0 K, with the film strained to the substrate. Indices are on the axes of each space group's standard setting. Each crystal was relaxed beforehand in r²SCAN+rVV10 in VASP. The learned potential PET-MAD ranked its faces and endings, and with D3 chose the arrangement, and but for magnetic metals and some other magnets set the film's thinning and inner displacements and each slab's far face, which DFT holds as they are. r²SCAN+rVV10 in our DFT code (PAW, 480 eV, dipole correction) relaxed up to 6 Å on each side of the interface, and the same atoms of each slab alone, for up to three pairs of endings. The values are those of the pair with the highest work of separation less the cost of its two cuts, which is the potential's less what the bare slabs gain in DFT. Band edges are those of the unstrained bulk crystals in HSE06, plus any spin–orbit shift, lined up by the atoms' potentials in each slab's middle, and followed to the interface along any field there. The spin–orbit shifts of PbTe are HSE06's own, on that build. They're how far the whole zone's edges move, against the mean potential, when the coupling is turned on.", "check_against_measurements": {"summary": "The valence offsets were compared with published measurements on 103 pairs, whatever face was measured, and the conduction offsets on 40, many of them derived from measured gaps. They were 0.91 and 0.93 eV off (root mean square). Half of the valence offsets were within 0.38 eV, but 19 missed by over 1 eV, and the worst by 3.9 eV. Sorted afterwards, those with a face that is said to be made neutral by a partly filled plane, or with a warning of a field, did no better than predicting no change, and those with a gap of over 6 eV were about 1.2 eV off. The work and the dipole are unchecked. About a fifth of the library was added after this comparison: most of its magnets, ordered alloys and semimetals, every crystal of over 24 atoms, and those with Pr, Nd or a noble gas.", "properties": {"valence offset": {"bar": "missed, with a mean error in a change of 0.92 eV, against a bar of 0.35 and 1.76 for predicting no change", "least_change_taken_as_resolved": "0.95 eV"}, "conduction offset": {"bar": "missed, with a mean error in a change of 0.70 eV, against a bar of 0.35 and 1.42 for predicting no change", "least_change_taken_as_resolved": "0.95 eV"}}}, "known_limit": "Our DFT code often warns that a k-mesh, which is shifted off Γ, lacks the crystal's symmetry. For 107 bulk crystals with that warning, the HSE06 gaps were within 0.1 eV of VASP's. Its effect on the slabs is untested.", "warnings": ["Nothing tests how far the two crystals would react in time, or whether this interface could be grown. Other faces, endings or oxygen contents can give very different values."], "caution": "Some of these results are doubtful; see the notes after them.", "substrate": {"formula": "Al2O3", "space_group": "C2/m", "lattice_lengths_A": [11.754, 2.903, 5.61], "face": "(100)", "cells_in_the_ending": 1, "outer_planes_before_relaxing": "AlO₂, Al at 0.9 Å, O₂ at 2.0 Å", "on_the_relaxed_bare_face": "each element's outermost atom lies at a depth of 0.0 Å for O and 0.3 Å for Al", "hse06_gap_eV": 6.64, "r2scan_rvv10_gap_without_spin_orbit_coupling_eV": 5.57, "spin_orbit_coupling_included": false, "bare_ionisation_energy_eV": 7.94, "bare_electron_affinity_eV": 1.3}, "film": {"formula": "PbTe", "space_group": "Fm-3m", "lattice_lengths_A": [6.508, 6.508, 6.508], "face": "(100)", "cells_in_the_ending": 1, "outer_planes_before_relaxing": "PbTe, PbTe at 3.3 Å", "on_the_relaxed_bare_face": "each element's outermost atom lies at a depth of 0.0 Å for Te and 0.2 Å for Pb", "note": "The lattice lengths are the unstrained crystal's, and the bare levels the strained film's.", "hse06_gap_eV": 0.2, "r2scan_rvv10_gap_without_spin_orbit_coupling_eV": 1.03, "spin_orbit_coupling_included": true, "bare_ionisation_energy_eV": 4.64, "bare_electron_affinity_eV": 4.44}, "fit": "4 cells of PbTe(100) on 5 of Al₂O₃(100), with [001] along [011], in 81.4 Å² and 256 atoms; the film is strained by −0.3% and −3.6% in the plane and +0.3% along its normal", "values": {"valence_offset_eV": 3.28, "conduction_offset_eV": -3.15, "work_of_separation_J_per_m2": 0.35, "shortest_distance_across_A": 3.35, "interface_dipole_eV": -0.01, "alignment": "straddling (type I), with the lower conduction edge in PbTe and the higher valence edge in PbTe"}, "standard_errors": {}, "definitions": {"valence_offset_eV": "The film's valence edge less the substrate's.", "conduction_offset_eV": "The film's conduction edge less the substrate's.", "work_of_separation_J_per_m2": "The energy to part the interface into two relaxed slabs, with the film still strained.", "shortest_distance_across_A": "The shortest distance between an atom of the substrate and one of the film.", "interface_dipole_eV": "How far joining raises the film's levels against the substrate's, from where a common vacuum level puts them."}, "search": ["the learned potential PET-MAD, with D3's dispersion, relaxed 32 placings, and has a work of separation of 0.36 J/m² for this one", "Al₂O₃ ends, before relaxing and in one cell of its face, in AlO₂, Al at 0.9 Å, O₂ at 2.0 Å", "PbTe ends, before relaxing and in one cell of its face, in PbTe, PbTe at 3.3 Å"], "other_endings": [], "bonding": "shortest distance across 3.35 Å (Pb–O, the film's atom first); contacts within 1.17 times their covalent radii and 0.7 Å of both atoms' shortest: none", "structure": {"cell_A": [[2.903, 5.61, 0.0], [-11.611, 5.61, 0.0], [0.0, 0.0, 57.6]], "symbols": "O O Al Al O O Al Al O O O O Al Al O O Al Al O O O O Al Al O O Al Al O O O O Al Al O O Al Al O O O O Al Al O O Al Al O O O O Al Al O O Al Al O O O O Al Al O O Al Al O O O O Al Al O O Al Al O O O O Al Al O O Al Al O O O O Al Al O O Al Al O O O O Al Al O O Al Al O O O O Al Al O O Al Al O O O O Al Al O O Al Al O O O O Al Al O O Al Al O O O O Al Al O O Al Al O O O O Al Al O O Al Al O O O O Al Al O O Al Al O O O O Al Al O O Al Al O O O O Al Al O O Al Al O O O O Al Al O O Al Al O O Pb Te Pb Te Pb Te Pb Te Pb Te Pb Te Pb Te Pb Te Pb Te Pb Te Pb Te Pb Te Pb Te Pb Te Pb Te Pb Te Pb Te Pb Te Pb Te Pb Te Pb Te Pb Te Pb Te Pb Te Pb Te Pb Te Pb Te Pb Te", "substrate_atoms": 200, "positions_from_the_learned_potential_A": [[-7.26, 6.75, 6.94], [-7.26, 9.92, 6.97], [-8.71, 11.14, 7.2], [-7.26, 8.33, 7.78], [-8.71, 8.31, 8.79], [-8.71, 11.17, 9.02], [-10.16, 5.52, 9.98], [-8.71, 8.41, 10.68], [-7.26, 9.57, 10.77], [-7.26, 7.06, 10.87], [-8.71, 8.25, 12.62], [-5.81, 5.72, 12.75], [-7.26, 6.89, 12.79], [-8.71, 9.77, 13.56], [-7.26, 9.72, 14.54], [-7.26, 7.02, 14.65], [-8.71, 6.97, 15.63], [-7.26, 9.84, 16.4], [-8.71, 11.02, 16.44], [-5.81, 8.49, 16.57], [-7.26, 9.67, 18.32], [-7.26, 7.14, 18.45], [-8.71, 8.32, 18.49], [-10.16, 5.59, 19.26], [-8.71, 11.15, 20.24], [-8.71, 8.44, 20.35], [-7.26, 8.39, 21.33], [-8.71, 5.66, 22.1], [-7.26, 6.84, 22.14], [-7.26, 9.92, 22.27], [-8.71, 11.09, 24.03], [-5.8, 8.59, 24.15], [-7.26, 9.75, 24.2], [-8.71, 7.03, 24.92], [-7.26, 7.0, 25.91], [-7.26, 9.85, 26.1], [-8.7, 4.23, 27.08], [-7.24, 7.02, 27.73], [-5.79, 8.26, 27.9], [-5.79, 5.8, 27.97], [-4.35, 6.75, 6.94], [-7.26, 4.31, 6.97], [-8.71, 5.53, 7.2], [-4.35, 8.33, 7.78], [-5.81, 8.31, 8.79], [-8.71, 5.56, 9.02], [-7.26, 5.52, 9.98], [-5.8, 8.41, 10.68], [-7.26, 3.97, 10.77], [-4.35, 7.06, 10.87], [-5.81, 8.25, 12.62], [-2.9, 5.72, 12.75], [-4.35, 6.89, 12.79], [-5.81, 9.77, 13.56], [-7.26, 4.11, 14.54], [-4.35, 7.02, 14.65], [-5.81, 6.97, 15.63], [-7.26, 4.23, 16.4], [-8.71, 5.41, 16.44], [-5.81, 2.88, 16.57], [-7.26, 4.06, 18.32], [-4.35, 7.14, 18.45], [-5.81, 8.32, 18.49], [-7.26, 5.59, 19.26], [-8.71, 5.54, 20.24], [-5.81, 8.44, 20.35], [-4.35, 8.39, 21.33], [-5.81, 5.66, 22.1], [-4.35, 6.84, 22.14], [-7.26, 4.31, 22.27], [-8.71, 5.49, 24.03], [-5.8, 2.98, 24.14], [-7.25, 4.15, 24.2], [-5.81, 7.03, 24.91], [-4.35, 6.98, 25.87], [-7.25, 4.25, 26.1], [-5.8, 4.23, 27.1], [-4.35, 7.02, 27.67], [-2.9, 8.24, 27.9], [-2.9, 5.8, 27.99], [-1.45, 6.75, 6.94], [-4.35, 4.31, 6.97], [-5.81, 5.53, 7.2], [-4.35, 2.72, 7.78], [-2.9, 8.31, 8.79], [-5.8, 5.56, 9.02], [-4.35, 5.52, 9.98], [-2.9, 8.41, 10.68], [-4.35, 3.97, 10.77], [-1.45, 7.06, 10.87], [-2.9, 8.25, 12.62], [-0.0, 5.72, 12.75], [-1.45, 6.89, 12.79], [-5.81, 4.16, 13.56], [-4.35, 4.11, 14.54], [-1.45, 7.02, 14.65], [-2.9, 6.97, 15.63], [-4.35, 4.23, 16.4], [-5.81, 5.41, 16.44], [-2.9, 2.88, 16.57], [-4.35, 4.06, 18.32], [-1.45, 7.14, 18.45], [-2.9, 8.32, 18.49], [-4.35, 5.59, 19.26], [-5.81, 5.54, 20.24], [-5.81, 2.83, 20.35], [-4.35, 2.78, 21.33], [-2.9, 5.66, 22.1], [-1.45, 6.84, 22.14], [-4.35, 4.31, 22.27], [-5.81, 5.49, 24.03], [-2.9, 2.98, 24.14], [-4.35, 4.15, 24.2], [-2.9, 7.03, 24.9], [-1.45, 6.99, 25.88], [-4.34, 4.24, 26.11], [-2.9, 4.22, 27.12], [-1.45, 7.02, 27.69], [-2.89, 2.63, 27.97], [0.01, 5.8, 27.93], [-10.16, 6.75, 6.94], [1.45, 4.31, 6.97], [0.0, 5.53, 7.2], [-10.16, 8.33, 7.78], [0.0, 2.7, 8.79], [0.0, 5.56, 9.02], [1.45, 5.52, 9.98], [0.0, 2.8, 10.68], [1.45, 3.97, 10.77], [-10.16, 7.06, 10.87], [0.0, 2.64, 12.62], [-8.71, 5.72, 12.75], [-10.16, 6.89, 12.79], [0.0, 4.16, 13.56], [1.45, 4.11, 14.54], [-10.16, 7.02, 14.65], [-0.0, 1.36, 15.63], [1.45, 4.23, 16.4], [-0.0, 5.41, 16.44], [-8.71, 8.49, 16.57], [1.45, 4.06, 18.32], [-10.16, 7.14, 18.45], [-0.0, 2.71, 18.49], [1.45, 5.59, 19.26], [-0.0, 5.54, 20.24], [-0.0, 2.83, 20.35], [-10.16, 8.39, 21.33], [0.0, 0.05, 22.1], [-10.16, 6.84, 22.14], [1.45, 4.31, 22.27], [-0.0, 5.48, 24.03], [-8.71, 8.58, 24.15], [1.45, 4.14, 24.2], [0.01, 1.41, 24.91], [-10.15, 6.99, 25.91], [1.44, 4.22, 26.1], [-8.71, 9.81, 27.09], [-10.17, 7.0, 27.73], [-8.72, 8.25, 27.97], [-8.69, 5.78, 27.99], [-1.45, 1.14, 6.94], [-1.45, 4.31, 6.97], [-2.9, 5.53, 7.2], [-1.45, 2.72, 7.78], [-2.9, 2.7, 8.79], [-2.9, 5.56, 9.02], [-1.45, 5.52, 9.98], [-2.9, 2.8, 10.68], [-1.45, 3.97, 10.77], [-1.45, 1.45, 10.87], [-2.9, 2.64, 12.62], [-0.0, 0.11, 12.75], [-1.45, 1.28, 12.79], [-2.9, 4.16, 13.56], [-1.45, 4.11, 14.54], [-1.45, 1.41, 14.65], [0.0, 6.97, 15.63], [-1.45, 4.23, 16.4], [-2.9, 5.41, 16.44], [-0.0, 2.88, 16.57], [-1.45, 4.06, 18.32], [-1.45, 1.53, 18.45], [-2.9, 2.71, 18.49], [-1.45, 5.59, 19.26], [-2.9, 5.54, 20.24], [-2.9, 2.83, 20.35], [-1.45, 2.78, 21.33], [-0.0, 5.66, 22.1], [-1.45, 1.23, 22.14], [-1.45, 4.31, 22.27], [-2.9, 5.48, 24.03], [0.0, 2.97, 24.14], [-1.45, 4.14, 24.2], [-2.9, 1.41, 24.9], [-1.45, 1.38, 25.87], [-1.46, 4.24, 26.11], [-0.0, 4.21, 27.11], [-1.45, 1.39, 27.67], [-0.01, 2.63, 27.94], [-0.01, 0.17, 27.93], [-7.94, 4.88, 50.47], [-6.49, 7.68, 50.66], [-6.49, 7.68, 47.51], [-7.95, 4.88, 47.39], [-7.95, 4.88, 44.11], [-6.5, 7.69, 44.11], [-6.5, 7.69, 40.85], [-7.95, 4.88, 40.85], [-7.95, 4.88, 37.59], [-6.5, 7.69, 37.59], [-6.54, 7.64, 34.21], [-7.97, 4.83, 34.24], [-8.04, 4.85, 31.09], [-6.54, 7.6, 31.12], [-2.14, 2.08, 50.47], [-0.69, 4.88, 50.66], [-0.69, 4.88, 47.51], [-2.14, 2.07, 47.39], [-2.14, 2.08, 44.11], [-0.69, 4.88, 44.11], [-0.69, 4.88, 40.85], [-2.14, 2.08, 40.85], [-2.14, 2.08, 37.59], [-0.69, 4.88, 37.59], [-0.69, 4.89, 34.21], [-2.14, 2.08, 34.29], [-2.2, 2.15, 31.19], [-0.69, 4.89, 31.14], [-9.39, 9.09, 50.47], [-10.85, 6.28, 50.66], [-10.85, 6.28, 47.51], [-9.4, 9.09, 47.39], [-9.4, 9.09, 44.11], [-10.85, 6.28, 44.11], [-10.85, 6.28, 40.85], [-9.4, 9.09, 40.85], [-9.4, 9.09, 37.59], [-10.85, 6.28, 37.59], [-10.8, 6.34, 34.21], [-9.38, 9.16, 34.25], [-9.31, 9.13, 31.1], [-10.81, 6.38, 31.12], [-3.59, 6.29, 50.47], [-5.04, 3.48, 50.66], [-5.04, 3.48, 47.51], [-3.59, 6.28, 47.39], [-3.59, 6.28, 44.11], [-5.04, 3.48, 44.11], [-5.04, 3.48, 40.85], [-3.59, 6.28, 40.85], [-3.59, 6.28, 37.59], [-5.04, 3.48, 37.59], [-5.05, 3.47, 34.2], [-3.61, 6.28, 34.29], [-3.54, 6.2, 31.19], [-5.05, 3.46, 31.13]], "relaxed_positions_A": [[-7.26, 6.75, 6.94], [-7.26, 9.92, 6.97], [-8.71, 11.14, 7.2], [-7.26, 8.33, 7.78], [-8.71, 8.31, 8.79], [-8.71, 11.17, 9.02], [-10.16, 5.52, 9.98], [-8.71, 8.41, 10.68], [-7.26, 9.57, 10.77], [-7.26, 7.06, 10.87], [-8.71, 8.25, 12.62], [-5.81, 5.72, 12.75], [-7.26, 6.89, 12.79], [-8.71, 9.77, 13.56], [-7.26, 9.72, 14.54], [-7.26, 7.02, 14.65], [-8.71, 6.97, 15.63], [-7.26, 9.84, 16.4], [-8.71, 11.02, 16.44], [-5.81, 8.49, 16.57], [-7.26, 9.67, 18.32], [-7.26, 7.14, 18.45], [-8.71, 8.32, 18.49], [-10.16, 5.59, 19.26], [-8.71, 11.15, 20.24], [-8.71, 8.44, 20.35], [-7.26, 8.39, 21.33], [-8.71, 5.66, 22.1], [-7.26, 6.84, 22.14], [-7.26, 9.92, 22.27], [-8.71, 11.09, 24.03], [-5.81, 8.58, 24.15], [-7.26, 9.75, 24.22], [-8.71, 7.02, 24.94], [-7.26, 7.0, 25.92], [-7.26, 9.85, 26.09], [-8.7, 4.23, 27.09], [-7.24, 7.03, 27.76], [-5.78, 8.26, 27.89], [-5.79, 5.8, 27.95], [-4.35, 6.75, 6.94], [-7.26, 4.31, 6.97], [-8.71, 5.53, 7.2], [-4.35, 8.33, 7.78], [-5.81, 8.31, 8.79], [-8.71, 5.56, 9.02], [-7.26, 5.52, 9.98], [-5.8, 8.41, 10.68], [-7.26, 3.97, 10.77], [-4.35, 7.06, 10.87], [-5.81, 8.25, 12.62], [-2.9, 5.72, 12.75], [-4.35, 6.89, 12.79], [-5.81, 9.77, 13.56], [-7.26, 4.11, 14.54], [-4.35, 7.02, 14.65], [-5.81, 6.97, 15.63], [-7.26, 4.23, 16.4], [-8.71, 5.41, 16.44], [-5.81, 2.88, 16.57], [-7.26, 4.06, 18.32], [-4.35, 7.14, 18.45], [-5.81, 8.32, 18.49], [-7.26, 5.59, 19.26], [-8.71, 5.54, 20.24], [-5.81, 8.44, 20.35], [-4.35, 8.39, 21.33], [-5.81, 5.66, 22.1], [-4.35, 6.84, 22.14], [-7.26, 4.31, 22.27], [-8.71, 5.49, 24.03], [-5.8, 2.98, 24.14], [-7.26, 4.14, 24.22], [-5.82, 7.03, 24.93], [-4.35, 6.98, 25.87], [-7.25, 4.25, 26.09], [-5.8, 4.23, 27.11], [-4.36, 7.03, 27.68], [-2.91, 8.24, 27.89], [-2.91, 5.8, 27.98], [-1.45, 6.75, 6.94], [-4.35, 4.31, 6.97], [-5.81, 5.53, 7.2], [-4.35, 2.72, 7.78], [-2.9, 8.31, 8.79], [-5.8, 5.56, 9.02], [-4.35, 5.52, 9.98], [-2.9, 8.41, 10.68], [-4.35, 3.97, 10.77], [-1.45, 7.06, 10.87], [-2.9, 8.25, 12.62], [0.0, 5.72, 12.75], [-1.45, 6.89, 12.79], [-5.81, 4.16, 13.56], [-4.35, 4.11, 14.54], [-1.45, 7.02, 14.65], [-2.9, 6.97, 15.63], [-4.35, 4.23, 16.4], [-5.81, 5.41, 16.44], [-2.9, 2.88, 16.57], [-4.35, 4.06, 18.32], [-1.45, 7.14, 18.45], [-2.9, 8.32, 18.49], [-4.35, 5.59, 19.26], [-5.81, 5.54, 20.24], [-5.81, 2.83, 20.35], [-4.35, 2.78, 21.33], [-2.9, 5.66, 22.1], [-1.45, 6.84, 22.14], [-4.35, 4.31, 22.27], [-5.81, 5.49, 24.03], [-2.9, 2.97, 24.14], [-4.35, 4.15, 24.22], [-2.9, 7.03, 24.91], [-1.45, 6.99, 25.88], [-4.34, 4.24, 26.11], [-2.9, 4.22, 27.13], [-1.45, 7.02, 27.7], [-2.9, 2.63, 27.95], [0.0, 5.8, 27.92], [-10.16, 6.75, 6.94], [1.45, 4.31, 6.97], [0.0, 5.53, 7.2], [-10.16, 8.33, 7.78], [0.0, 2.7, 8.79], [0.0, 5.56, 9.02], [1.45, 5.52, 9.98], [0.0, 2.8, 10.68], [1.45, 3.97, 10.77], [-10.16, 7.06, 10.87], [0.0, 2.64, 12.62], [-8.71, 5.72, 12.75], [-10.16, 6.89, 12.79], [0.0, 4.16, 13.56], [1.45, 4.11, 14.54], [-10.16, 7.02, 14.65], [0.0, 1.36, 15.63], [1.45, 4.23, 16.4], [0.0, 5.41, 16.44], [-8.71, 8.49, 16.57], [1.45, 4.06, 18.32], [-10.16, 7.14, 18.45], [0.0, 2.71, 18.49], [1.45, 5.59, 19.26], [0.0, 5.54, 20.24], [0.0, 2.83, 20.35], [-10.16, 8.39, 21.33], [0.0, 0.05, 22.1], [-10.16, 6.84, 22.14], [1.45, 4.31, 22.27], [-0.0, 5.48, 24.03], [-8.71, 8.58, 24.15], [1.45, 4.14, 24.22], [0.01, 1.41, 24.93], [-10.15, 6.99, 25.92], [1.44, 4.22, 26.09], [-8.71, 9.81, 27.09], [-10.17, 7.0, 27.76], [-8.72, 8.25, 27.96], [-8.7, 5.78, 27.98], [-1.45, 1.14, 6.94], [-1.45, 4.31, 6.97], [-2.9, 5.53, 7.2], [-1.45, 2.72, 7.78], [-2.9, 2.7, 8.79], [-2.9, 5.56, 9.02], [-1.45, 5.52, 9.98], [-2.9, 2.8, 10.68], [-1.45, 3.97, 10.77], [-1.45, 1.45, 10.87], [-2.9, 2.64, 12.62], [0.0, 0.11, 12.75], [-1.45, 1.28, 12.79], [-2.9, 4.16, 13.56], [-1.45, 4.11, 14.54], [-1.45, 1.41, 14.65], [0.0, 6.97, 15.63], [-1.45, 4.23, 16.4], [-2.9, 5.41, 16.44], [0.0, 2.88, 16.57], [-1.45, 4.06, 18.32], [-1.45, 1.53, 18.45], [-2.9, 2.71, 18.49], [-1.45, 5.59, 19.26], [-2.9, 5.54, 20.24], [-2.9, 2.83, 20.35], [-1.45, 2.78, 21.33], [0.0, 5.66, 22.1], [-1.45, 1.23, 22.14], [-1.45, 4.31, 22.27], [-2.9, 5.48, 24.02], [0.0, 2.97, 24.14], [-1.45, 4.14, 24.22], [-2.9, 1.41, 24.91], [-1.45, 1.39, 25.87], [-1.46, 4.23, 26.11], [-0.0, 4.21, 27.11], [-1.45, 1.39, 27.68], [-0.01, 2.63, 27.93], [-0.02, 0.17, 27.91], [-7.95, 4.88, 50.49], [-6.5, 7.69, 50.67], [-6.5, 7.69, 47.52], [-7.95, 4.88, 47.4], [-7.95, 4.88, 44.13], [-6.5, 7.69, 44.13], [-6.5, 7.69, 40.86], [-7.95, 4.88, 40.86], [-7.95, 4.88, 37.6], [-6.5, 7.69, 37.6], [-6.53, 7.65, 34.27], [-7.97, 4.84, 34.28], [-8.01, 4.85, 31.16], [-6.55, 7.63, 31.11], [-2.14, 2.08, 50.49], [-0.69, 4.88, 50.67], [-0.69, 4.88, 47.52], [-2.15, 2.08, 47.4], [-2.15, 2.08, 44.13], [-0.69, 4.88, 44.13], [-0.69, 4.88, 40.86], [-2.15, 2.08, 40.86], [-2.15, 2.08, 37.6], [-0.69, 4.88, 37.6], [-0.69, 4.89, 34.26], [-2.14, 2.08, 34.33], [-2.17, 2.14, 31.25], [-0.7, 4.89, 31.15], [-9.4, 9.09, 50.49], [-10.85, 6.28, 50.67], [-10.85, 6.28, 47.52], [-9.4, 9.09, 47.4], [-9.4, 9.09, 44.13], [-10.85, 6.28, 44.13], [-10.85, 6.28, 40.86], [-9.4, 9.09, 40.86], [-9.4, 9.09, 37.6], [-10.85, 6.28, 37.6], [-10.81, 6.33, 34.27], [-9.38, 9.14, 34.29], [-9.34, 9.14, 31.17], [-10.8, 6.36, 31.12], [-3.59, 6.29, 50.49], [-5.05, 3.48, 50.67], [-5.05, 3.48, 47.52], [-3.6, 6.28, 47.4], [-3.6, 6.28, 44.13], [-5.05, 3.48, 44.13], [-5.05, 3.48, 40.86], [-3.6, 6.28, 40.86], [-3.6, 6.28, 37.6], [-5.05, 3.48, 37.6], [-5.05, 3.47, 34.26], [-3.61, 6.28, 34.32], [-3.57, 6.21, 31.24], [-5.04, 3.46, 31.14]], "largest_force_eV_per_A": 0.074}, "notes_on_the_results": {"warnings": ["Spin–orbit coupling may close or invert PbTe's gap, so its edges may be out by a few tenths of an eV.", "The comparison with measurements had no search of the whole zone, and took every spin–orbit shift from r²SCAN, so it doesn't test how the edges of PbTe are found here."]}, "run_times": ["structure search with the learned potential PET-MAD and D3 (256 atoms): 910 s on 16 vCPUs (AMD EPYC).", "r²SCAN+rVV10 potentials and edges of a bulk crystal in our DFT code, 2 runs (2 to 10 atoms): 5 to 8 s each on 16 vCPUs (Intel Xeon).", "HSE06 band edges of a bulk crystal in our DFT code, 2 runs (2 to 10 atoms): 7 to 27 s each on 16 vCPUs (AMD EPYC, Intel Xeon).", "r²SCAN+rVV10 relaxation of a slab in our DFT code, 3 runs (56 to 256 atoms): 131 to 2,887 s each on 16 vCPUs (AMD EPYC, Intel Xeon).", "r²SCAN+rVV10 single point of a slab in our DFT code, 3 runs (56 to 256 atoms): 62 to 537 s each on 16 vCPUs (AMD EPYC, Intel Xeon).", "HSE06 band edges of Al₂O₃, at listed points and over the zone, in our DFT code (10 atoms): 12 s on 16 vCPUs (Intel Xeon).", "HSE06 band edges of PbTe, at listed points and over the zone, in our DFT code (2 atoms): 8 s on 16 vCPUs (AMD EPYC).", "HSE06 band edges of PbTe over the zone, without and with spin–orbit coupling, each started from r²SCAN, in our DFT code (2 atoms): 23 s on 16 vCPUs (Intel Xeon)."]}